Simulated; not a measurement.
{"series": "Thermal ALD from Ru(CO)5 and Al(CH3)3", "what_changes": "the film or its face", "about": "These values are gathered from the members' own records, and the series may have further members that aren't given here. A pair of members is compared in the methods that have both. The methods disagree on it if two put it in opposite orders, each by more than any stated margin, and it's otherwise too close to tell if one is within that margin. Signs are counted likewise. A percentage is null where the mean size is within the margin. Agreement between methods doesn't show that they're right.", "quantities": [{"quantity": "the lowest temperature at which the precursor by itself goes on depositing its metal, or a carbide, nitride, oxide or phosphide of it, in K", "methods_and_checks": ["Our own mean-field simulations of thermal ALD on one face of the film, every 25 °C from 50 to 650 °C, with rate constants from plane-wave DFT: rev-vdW-DF2's structures and vibrations, and each functional's single points. Doses are 10 Pa of the precursor for 2 s and 100 Pa of each co-reactant for 10 s. optB88-vdW is close kin to rev-vdW-DF2, and RPBE has no dispersion, which can give a molecule a false barrier to landing. The model has only the film's own surface and buries free carbon only where a quantity says so, so it can miss the decomposition that ends a real window. It assumes that by-products never return, so that an uphill cycle can run, that a dose of Si or B limits itself, and that just one layer of a compound film can react in a cycle, and mixes freely. It also assumes that H and a co-reactant's own species don't crowd the precursor's, though in DFT's layers they do. Many windows rest on that, so a note gives rev-vdW-DF2's value with shared crowding where it differs. Each cycle has its own list of steps, whose choice can change a carbon-bearing precursor's growth hundreds of times, and decide whether there is any. A full layer can jam, since a step's products need their whole size in it, which can give a false lack of growth. Growth can be very sensitive to those sizes: making one residue 7% smaller cut one cycle's a hundredfold, and giving fragments that differ only in H their own sizes, in place of one, moved some onsets by over 200 K, in several functionals alike. Growth counts as the film's where it's near its composition, the precursor doesn't go on depositing with its residues, and no one foreign solid stays favoured, with over one atom a nm² of its foreign elements on the face, through all the doses (in unlimited growth, the precursor's) of the last cycle, or of most of the last ones where they swing. One usually is after some dose, so a real film may be impure. Growth doesn't count as self-limited where a longer dose of the precursor, or of a co-reactant with Al or Zn, was found to raise the deposit steeply, to several layers. All four functionals put every checked deposition from a halide, a carbonyl or RuO4 too far uphill, by about half of its enthalpy's mean size, so a lack of growth, or etching, may be false even where they agree. This model missed our pass mark against published processes (70% of each outcome right, and temperatures within 50 K, better than guessing their median and 75% in order). So did an earlier version, whose cases guided its changes. It ran at its own doses, on flat faces, and is fitted to no case, but wasn't built blind to any. Growth counted, self-limited or not, at any temperature that the paper tried, unless one foreign solid stayed favoured. The figures are rev-vdW-DF2's. Its new cases are too few for a pass. Of 6 processes that grew the metal, it grew it in 3, but all of those are just old cases with one more dose. In 6 that grew an oxide or a nitride, it grew no metal, but nothing else either. For 7 precursors, its temperatures of decomposition were a mean 219 K from the published ones (42% of the absolute temperature; +162 K with its sign), or 120 K (23%; +40 K) if their carbon can become graphite, against 85 K for guessing their median. Many of the published ones are only upper bounds, and one is disputed. On the old cases, which are no test of the changes, it grew the metal in 19 of the 24 that did (RPBE in 4, and rev-vdW-DF2 in 2 if every adsorbate crowds every other), and wrongly in 3 of the 11 that didn't. It was off by 78 K (16%; +58 K) in 18 lowest reported temperatures of growth, against 47 K for guessing, and by 267 K (50%; +255 K) in 8 of decomposition, or 126 K (24%; +37 K) with graphite, against 86 K. Temperatures outside 50 to 650 °C count as those ends, and without graphite 9 of the 15 precursors didn't decompose below 650 °C. Most of the processes that grew the metal burn the ligands of Ru, Rh or Ir, and none confirms the model's growth from a chloride, or of a silicide or an aluminide. The model also missed our pass mark on published processes for Co, Cu, Ni, Pt, W and four nitrides, with no silicide or aluminide among them. They were listed beforehand, but the model was then changed after runs on closely related cycles, and a few weren't calculated. In rev-vdW-DF2 it grew the metal in 13 of 15 that did (7 if every adsorbate crowds every other, and 4 in RPBE), though two of those were only a Cu precursor's own decomposition. The count stayed at 13 until more of nitrogen's steps were added, which made it 14, but that came after these results had been seen, so the gain is no test. It grew the metal in just 2 of 12 more that had been set aside as poorer tests. It grew a conducting nitride in 2 of 10 that did, and only from 450 °C. Of 28 that gave an oxide, another nitride or nothing, it wrongly grew the conductor in 11 (4 with that crowding), and nothing in 14. With O₂ or O₃ as the only co-reactant, all 12 processes of Co, Cu, Ni and W really gave oxides, but it gave the metal in 7. It was off by a mean 122 K (23% of the absolute temperature; +89 K with its sign) in 11 lowest reported temperatures of growth, most of all on the nitrides, against 79 K for guessing their median. In 11 temperatures of decomposition, many only bounds and none on Cu or Ni, it was off by 264 K (51%; +264 K), or 135 K (26%; +84 K) with graphite, against 66 K. Those figures count as 650 °C the 2 that didn't grow below that, and the 7 that didn't decompose (1 with graphite)."], "members": [{"member": "RuAl(100)", "note": "Any metal from the precursor by itself grows at this compound face's rates, though it would soon cover the face, so such growth may be false. The precursor's carbon has no sink in the model's main runs, so any that stays shuts the face, and limits the growth by assumption. A lack of deposition by the precursor alone, or a window's upper end, is therefore no sign that it's stable. In the other limit, if its carbon can also become graphite with no barrier, which may be too easy, the precursor alone first goes on depositing at 425 °C in rev-vdW-DF2. Only bare C atoms and chains become graphite, so any other fragments can jam the face, and delay that by over 100 K.", "rev-vdW-DF2": 698.0, "r²SCAN+rVV10": 773.0, "optB88-vdW": 698.0, "RPBE": 798.0}, {"member": "RuAl(110)", "note": "Perhaps lower in RPBE. Any metal from the precursor by itself grows at this compound face's rates, though it would soon cover the face, so such growth may be false. The precursor's carbon has no sink in the model's main runs, so any that stays shuts the face, and limits the growth by assumption. A lack of deposition by the precursor alone, or a window's upper end, is therefore no sign that it's stable. In the other limit, if its carbon can also become graphite with no barrier, which may be too easy, the precursor alone first goes on depositing at 125 °C in rev-vdW-DF2. Only bare C atoms and chains become graphite, so any other fragments can jam the face, and delay that by over 100 K.", "rev-vdW-DF2": 398.0, "r²SCAN+rVV10": 423.0, "optB88-vdW": 373.0, "RPBE": 323.0}], "agreement": {"margin": 25.0, "all methods but RPBE": {"on_each_member's_sign": {"agree": 2, "disagree": 0}, "on_each_pair's_order": {"agree": 1, "disagree": 0}}, "all methods": {"on_each_member's_sign": {"agree": 2, "disagree": 0}, "on_each_pair's_order": {"agree": 1, "disagree": 0}}, "r²SCAN+rVV10 against rev-vdW-DF2": {"on_each_member's_sign": {"agree": 2, "disagree": 0}, "on_each_pair's_order": {"agree": 1, "disagree": 0}, "mean_difference": 50.0, "mean_absolute_difference_as_percent_of_the_mean_size": 9.1, "mean_absolute_difference_in_changes_between_members_as_percent_of_their_mean_size": 16.7}, "optB88-vdW against rev-vdW-DF2": {"on_each_member's_sign": {"agree": 2, "disagree": 0}, "on_each_pair's_order": {"agree": 1, "disagree": 0}, "mean_difference": -12.5, "mean_absolute_difference_as_percent_of_the_mean_size": 2.3, "mean_absolute_difference_in_changes_between_members_as_percent_of_their_mean_size": 8.3}, "RPBE against rev-vdW-DF2": {"on_each_member's_sign": {"agree": 2, "disagree": 0}, "on_each_pair's_order": {"agree": 1, "disagree": 0}, "mean_difference": 12.5, "mean_absolute_difference_as_percent_of_the_mean_size": 16.0, "mean_absolute_difference_in_changes_between_members_as_percent_of_their_mean_size": 58.3}}}, {"quantity": "the lowest temperature at which the precursor by itself goes on depositing if its carbon can also become graphite with no barrier, in K", "methods_and_checks": ["Our own mean-field simulations of thermal ALD on one face of the film, every 25 °C from 50 to 650 °C, with rate constants from plane-wave DFT: rev-vdW-DF2's structures and vibrations, and each functional's single points. Doses are 10 Pa of the precursor for 2 s and 100 Pa of each co-reactant for 10 s. optB88-vdW is close kin to rev-vdW-DF2, and RPBE has no dispersion, which can give a molecule a false barrier to landing. The model has only the film's own surface and buries free carbon only where a quantity says so, so it can miss the decomposition that ends a real window. It assumes that by-products never return, so that an uphill cycle can run, that a dose of Si or B limits itself, and that just one layer of a compound film can react in a cycle, and mixes freely. It also assumes that H and a co-reactant's own species don't crowd the precursor's, though in DFT's layers they do. Many windows rest on that, so a note gives rev-vdW-DF2's value with shared crowding where it differs. Each cycle has its own list of steps, whose choice can change a carbon-bearing precursor's growth hundreds of times, and decide whether there is any. A full layer can jam, since a step's products need their whole size in it, which can give a false lack of growth. Growth can be very sensitive to those sizes: making one residue 7% smaller cut one cycle's a hundredfold, and giving fragments that differ only in H their own sizes, in place of one, moved some onsets by over 200 K, in several functionals alike. Growth counts as the film's where it's near its composition, the precursor doesn't go on depositing with its residues, and no one foreign solid stays favoured, with over one atom a nm² of its foreign elements on the face, through all the doses (in unlimited growth, the precursor's) of the last cycle, or of most of the last ones where they swing. One usually is after some dose, so a real film may be impure. Growth doesn't count as self-limited where a longer dose of the precursor, or of a co-reactant with Al or Zn, was found to raise the deposit steeply, to several layers. All four functionals put every checked deposition from a halide, a carbonyl or RuO4 too far uphill, by about half of its enthalpy's mean size, so a lack of growth, or etching, may be false even where they agree. This model missed our pass mark against published processes (70% of each outcome right, and temperatures within 50 K, better than guessing their median and 75% in order). So did an earlier version, whose cases guided its changes. It ran at its own doses, on flat faces, and is fitted to no case, but wasn't built blind to any. Growth counted, self-limited or not, at any temperature that the paper tried, unless one foreign solid stayed favoured. The figures are rev-vdW-DF2's. Its new cases are too few for a pass. Of 6 processes that grew the metal, it grew it in 3, but all of those are just old cases with one more dose. In 6 that grew an oxide or a nitride, it grew no metal, but nothing else either. For 7 precursors, its temperatures of decomposition were a mean 219 K from the published ones (42% of the absolute temperature; +162 K with its sign), or 120 K (23%; +40 K) if their carbon can become graphite, against 85 K for guessing their median. Many of the published ones are only upper bounds, and one is disputed. On the old cases, which are no test of the changes, it grew the metal in 19 of the 24 that did (RPBE in 4, and rev-vdW-DF2 in 2 if every adsorbate crowds every other), and wrongly in 3 of the 11 that didn't. It was off by 78 K (16%; +58 K) in 18 lowest reported temperatures of growth, against 47 K for guessing, and by 267 K (50%; +255 K) in 8 of decomposition, or 126 K (24%; +37 K) with graphite, against 86 K. Temperatures outside 50 to 650 °C count as those ends, and without graphite 9 of the 15 precursors didn't decompose below 650 °C. Most of the processes that grew the metal burn the ligands of Ru, Rh or Ir, and none confirms the model's growth from a chloride, or of a silicide or an aluminide. The model also missed our pass mark on published processes for Co, Cu, Ni, Pt, W and four nitrides, with no silicide or aluminide among them. They were listed beforehand, but the model was then changed after runs on closely related cycles, and a few weren't calculated. In rev-vdW-DF2 it grew the metal in 13 of 15 that did (7 if every adsorbate crowds every other, and 4 in RPBE), though two of those were only a Cu precursor's own decomposition. The count stayed at 13 until more of nitrogen's steps were added, which made it 14, but that came after these results had been seen, so the gain is no test. It grew the metal in just 2 of 12 more that had been set aside as poorer tests. It grew a conducting nitride in 2 of 10 that did, and only from 450 °C. Of 28 that gave an oxide, another nitride or nothing, it wrongly grew the conductor in 11 (4 with that crowding), and nothing in 14. With O₂ or O₃ as the only co-reactant, all 12 processes of Co, Cu, Ni and W really gave oxides, but it gave the metal in 7. It was off by a mean 122 K (23% of the absolute temperature; +89 K with its sign) in 11 lowest reported temperatures of growth, most of all on the nitrides, against 79 K for guessing their median. In 11 temperatures of decomposition, many only bounds and none on Cu or Ni, it was off by 264 K (51%; +264 K), or 135 K (26%; +84 K) with graphite, against 66 K. Those figures count as 650 °C the 2 that didn't grow below that, and the 7 that didn't decompose (1 with graphite)."], "members": [{"member": "RuAl(100)", "note": "Any metal from the precursor by itself grows at this compound face's rates, though it would soon cover the face, so such growth may be false. The precursor's carbon has no sink in the model's main runs, so any that stays shuts the face, and limits the growth by assumption. A lack of deposition by the precursor alone, or a window's upper end, is therefore no sign that it's stable. In the other limit, if its carbon can also become graphite with no barrier, which may be too easy, the precursor alone first goes on depositing at 425 °C in rev-vdW-DF2. Only bare C atoms and chains become graphite, so any other fragments can jam the face, and delay that by over 100 K.", "rev-vdW-DF2": 698.0, "r²SCAN+rVV10": 773.0, "optB88-vdW": 698.0, "RPBE": 798.0}, {"member": "RuAl(110)", "note": "Perhaps lower in RPBE. Any metal from the precursor by itself grows at this compound face's rates, though it would soon cover the face, so such growth may be false. The precursor's carbon has no sink in the model's main runs, so any that stays shuts the face, and limits the growth by assumption. A lack of deposition by the precursor alone, or a window's upper end, is therefore no sign that it's stable. In the other limit, if its carbon can also become graphite with no barrier, which may be too easy, the precursor alone first goes on depositing at 125 °C in rev-vdW-DF2. Only bare C atoms and chains become graphite, so any other fragments can jam the face, and delay that by over 100 K.", "rev-vdW-DF2": 398.0, "r²SCAN+rVV10": 423.0, "optB88-vdW": 373.0, "RPBE": 323.0}], "agreement": {"margin": 25.0, "all methods but RPBE": {"on_each_member's_sign": {"agree": 2, "disagree": 0}, "on_each_pair's_order": {"agree": 1, "disagree": 0}}, "all methods": {"on_each_member's_sign": {"agree": 2, "disagree": 0}, "on_each_pair's_order": {"agree": 1, "disagree": 0}}, "r²SCAN+rVV10 against rev-vdW-DF2": {"on_each_member's_sign": {"agree": 2, "disagree": 0}, "on_each_pair's_order": {"agree": 1, "disagree": 0}, "mean_difference": 50.0, "mean_absolute_difference_as_percent_of_the_mean_size": 9.1, "mean_absolute_difference_in_changes_between_members_as_percent_of_their_mean_size": 16.7}, "optB88-vdW against rev-vdW-DF2": {"on_each_member's_sign": {"agree": 2, "disagree": 0}, "on_each_pair's_order": {"agree": 1, "disagree": 0}, "mean_difference": -12.5, "mean_absolute_difference_as_percent_of_the_mean_size": 2.3, "mean_absolute_difference_in_changes_between_members_as_percent_of_their_mean_size": 8.3}, "RPBE against rev-vdW-DF2": {"on_each_member's_sign": {"agree": 2, "disagree": 0}, "on_each_pair's_order": {"agree": 1, "disagree": 0}, "mean_difference": 12.5, "mean_absolute_difference_as_percent_of_the_mean_size": 16.0, "mean_absolute_difference_in_changes_between_members_as_percent_of_their_mean_size": 58.3}}}, {"quantity": "the width of the film's window of self-limited growth up to 400 °C, in K (25 for each temperature in it)", "methods_and_checks": ["Our own mean-field simulations of thermal ALD on one face of the film, every 25 °C from 50 to 650 °C, with rate constants from plane-wave DFT: rev-vdW-DF2's structures and vibrations, and each functional's single points. Doses are 10 Pa of the precursor for 2 s and 100 Pa of each co-reactant for 10 s. optB88-vdW is close kin to rev-vdW-DF2, and RPBE has no dispersion, which can give a molecule a false barrier to landing. The model has only the film's own surface and buries free carbon only where a quantity says so, so it can miss the decomposition that ends a real window. It assumes that by-products never return, so that an uphill cycle can run, that a dose of Si or B limits itself, and that just one layer of a compound film can react in a cycle, and mixes freely. It also assumes that H and a co-reactant's own species don't crowd the precursor's, though in DFT's layers they do. Many windows rest on that, so a note gives rev-vdW-DF2's value with shared crowding where it differs. Each cycle has its own list of steps, whose choice can change a carbon-bearing precursor's growth hundreds of times, and decide whether there is any. A full layer can jam, since a step's products need their whole size in it, which can give a false lack of growth. Growth can be very sensitive to those sizes: making one residue 7% smaller cut one cycle's a hundredfold, and giving fragments that differ only in H their own sizes, in place of one, moved some onsets by over 200 K, in several functionals alike. Growth counts as the film's where it's near its composition, the precursor doesn't go on depositing with its residues, and no one foreign solid stays favoured, with over one atom a nm² of its foreign elements on the face, through all the doses (in unlimited growth, the precursor's) of the last cycle, or of most of the last ones where they swing. One usually is after some dose, so a real film may be impure. Growth doesn't count as self-limited where a longer dose of the precursor, or of a co-reactant with Al or Zn, was found to raise the deposit steeply, to several layers. All four functionals put every checked deposition from a halide, a carbonyl or RuO4 too far uphill, by about half of its enthalpy's mean size, so a lack of growth, or etching, may be false even where they agree. This model missed our pass mark against published processes (70% of each outcome right, and temperatures within 50 K, better than guessing their median and 75% in order). So did an earlier version, whose cases guided its changes. It ran at its own doses, on flat faces, and is fitted to no case, but wasn't built blind to any. Growth counted, self-limited or not, at any temperature that the paper tried, unless one foreign solid stayed favoured. The figures are rev-vdW-DF2's. Its new cases are too few for a pass. Of 6 processes that grew the metal, it grew it in 3, but all of those are just old cases with one more dose. In 6 that grew an oxide or a nitride, it grew no metal, but nothing else either. For 7 precursors, its temperatures of decomposition were a mean 219 K from the published ones (42% of the absolute temperature; +162 K with its sign), or 120 K (23%; +40 K) if their carbon can become graphite, against 85 K for guessing their median. Many of the published ones are only upper bounds, and one is disputed. On the old cases, which are no test of the changes, it grew the metal in 19 of the 24 that did (RPBE in 4, and rev-vdW-DF2 in 2 if every adsorbate crowds every other), and wrongly in 3 of the 11 that didn't. It was off by 78 K (16%; +58 K) in 18 lowest reported temperatures of growth, against 47 K for guessing, and by 267 K (50%; +255 K) in 8 of decomposition, or 126 K (24%; +37 K) with graphite, against 86 K. Temperatures outside 50 to 650 °C count as those ends, and without graphite 9 of the 15 precursors didn't decompose below 650 °C. Most of the processes that grew the metal burn the ligands of Ru, Rh or Ir, and none confirms the model's growth from a chloride, or of a silicide or an aluminide. The model also missed our pass mark on published processes for Co, Cu, Ni, Pt, W and four nitrides, with no silicide or aluminide among them. They were listed beforehand, but the model was then changed after runs on closely related cycles, and a few weren't calculated. In rev-vdW-DF2 it grew the metal in 13 of 15 that did (7 if every adsorbate crowds every other, and 4 in RPBE), though two of those were only a Cu precursor's own decomposition. The count stayed at 13 until more of nitrogen's steps were added, which made it 14, but that came after these results had been seen, so the gain is no test. It grew the metal in just 2 of 12 more that had been set aside as poorer tests. It grew a conducting nitride in 2 of 10 that did, and only from 450 °C. Of 28 that gave an oxide, another nitride or nothing, it wrongly grew the conductor in 11 (4 with that crowding), and nothing in 14. With O₂ or O₃ as the only co-reactant, all 12 processes of Co, Cu, Ni and W really gave oxides, but it gave the metal in 7. It was off by a mean 122 K (23% of the absolute temperature; +89 K with its sign) in 11 lowest reported temperatures of growth, most of all on the nitrides, against 79 K for guessing their median. In 11 temperatures of decomposition, many only bounds and none on Cu or Ni, it was off by 264 K (51%; +264 K), or 135 K (26%; +84 K) with graphite, against 66 K. Those figures count as 650 °C the 2 that didn't grow below that, and the 7 that didn't decompose (1 with graphite)."], "members": [{"member": "RuAl(100)", "note": "Any metal from the precursor by itself grows at this compound face's rates, though it would soon cover the face, so such growth may be false. The precursor's carbon has no sink in the model's main runs, so any that stays shuts the face, and limits the growth by assumption. A lack of deposition by the precursor alone, or a window's upper end, is therefore no sign that it's stable. In the other limit, if its carbon can also become graphite with no barrier, which may be too easy, the precursor alone first goes on depositing at 425 °C in rev-vdW-DF2. Only bare C atoms and chains become graphite, so any other fragments can jam the face, and delay that by over 100 K.", "rev-vdW-DF2": 0.0, "r²SCAN+rVV10": 0.0, "optB88-vdW": 0.0, "RPBE": 0.0}, {"member": "RuAl(110)", "note": "Any metal from the precursor by itself grows at this compound face's rates, though it would soon cover the face, so such growth may be false. The precursor's carbon has no sink in the model's main runs, so any that stays shuts the face, and limits the growth by assumption. A lack of deposition by the precursor alone, or a window's upper end, is therefore no sign that it's stable. In the other limit, if its carbon can also become graphite with no barrier, which may be too easy, the precursor alone first goes on depositing at 125 °C in rev-vdW-DF2. Only bare C atoms and chains become graphite, so any other fragments can jam the face, and delay that by over 100 K. At 325 to 350 °C in rev-vdW-DF2; 400 °C in r²SCAN+rVV10 the cycles don't settle, but swing, and their mean is given. Such swings need the model's uniform layer, and may not be real.", "rev-vdW-DF2": 0.0, "r²SCAN+rVV10": 0.0, "optB88-vdW": 0.0, "RPBE": 0.0}], "agreement": {"margin": 25.0, "all methods but RPBE": {"on_each_member's_sign": {"agree": 0, "disagree": 0, "too_close_to_tell": 2}, "on_each_pair's_order": {"agree": 0, "disagree": 0, "too_close_to_tell": 1}}, "all methods": {"on_each_member's_sign": {"agree": 0, "disagree": 0, "too_close_to_tell": 2}, "on_each_pair's_order": {"agree": 0, "disagree": 0, "too_close_to_tell": 1}}, "r²SCAN+rVV10 against rev-vdW-DF2": {"on_each_member's_sign": {"agree": 0, "disagree": 0, "too_close_to_tell": 2}, "on_each_pair's_order": {"agree": 0, "disagree": 0, "too_close_to_tell": 1}, "mean_difference": 0.0, "mean_absolute_difference_as_percent_of_the_mean_size": null, "mean_absolute_difference_in_changes_between_members_as_percent_of_their_mean_size": null}, "optB88-vdW against rev-vdW-DF2": {"on_each_member's_sign": {"agree": 0, "disagree": 0, "too_close_to_tell": 2}, "on_each_pair's_order": {"agree": 0, "disagree": 0, "too_close_to_tell": 1}, "mean_difference": 0.0, "mean_absolute_difference_as_percent_of_the_mean_size": null, "mean_absolute_difference_in_changes_between_members_as_percent_of_their_mean_size": null}, "RPBE against rev-vdW-DF2": {"on_each_member's_sign": {"agree": 0, "disagree": 0, "too_close_to_tell": 2}, "on_each_pair's_order": {"agree": 0, "disagree": 0, "too_close_to_tell": 1}, "mean_difference": 0.0, "mean_absolute_difference_as_percent_of_the_mean_size": null, "mean_absolute_difference_in_changes_between_members_as_percent_of_their_mean_size": null}}}]}